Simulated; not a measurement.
{"formula": "Y4Si3S12", "space_group": "R3c", "property": "orbital make-up of the electronic states", "method": {"name": "r²SCAN, with Löwdin's projections of the states", "program": "our DFT code", "known_error": "In our tests on 61 crystals, our DFT code and VASP agreed within 0.05 eV on a centre and 1 point on a share nine times in ten, but another choice of orbitals often changes a share by 10 to 60% of itself, and typically moves a centre by 0.1 eV, or by 0.3 for an early metal's d and 0.7 for a metal's p."}, "notes": ["Our DFT code projects the states on free atoms' orbitals, made orthogonal by Löwdin's method, and our own script averages over energy, so counts and shares are approximate.", "A shell's centre is the mean energy of the middle 80% of its filled states, over all its element's atoms, and its marks are the means around their 10% and 90% points. Its count includes its share of the bonds, so a formally empty shell has one too.", "Energies are from the valence-band top, and states are counted down to −17 eV. A shell may have gaps between its marks, so its centre is a mean and needn't be a level. Weight in a distant band can pull a mark far out, and the centre too.", "The shares of the highest filled and the lowest empty state are means over any states that are degenerate with them. Those within 0.3 eV can differ, since a flatter band nearby can outweigh that state.", "The rest of the states lies in shells that aren't named, such as most elements' outer s, or in no orbital, as between the atoms. Most metals' empty p shells aren't projected on, so their neighbours' counts and shares take in part of that weight.", "The d shell of Y is wide enough to take in part of the neighbours' states, so its weight in the filled states can be too high.", "The remaining notes are on the crystal's structure and ground state.", "The gap in r²SCAN is typically 20 to 30% too narrow, by our tests."], "values": {"filled_shells": {"Y 4d": {"electrons_per_atom": 1.7, "centre_eV": null, "lower_mark_eV": null, "upper_mark_eV": -1.0}, "Si 3p": {"electrons_per_atom": 2.2, "centre_eV": null, "lower_mark_eV": null, "upper_mark_eV": -2.6}, "S 3p": {"electrons_per_atom": 4.7, "centre_eV": -2.41, "lower_mark_eV": -5.1, "upper_mark_eV": -0.6}}, "shares_within_0.3_eV_of_the_valence_band_top_percent": {"S 3p": 93, "Y 4d": 3, "Si 3p": 1, "the rest": 3}, "shares_within_0.3_eV_of_the_conduction_band_bottom_percent": {"Y 4d": 67, "S 3p": 10, "Si 3p": 6, "the rest": 17}, "shares_of_the_highest_filled_state_percent": {"S 3p": 94, "Y 4d": 2, "Si 3p": 1, "the rest": 3}, "shares_of_the_lowest_empty_state_percent": {"Y 4d": 68, "Si 3p": 8, "S 3p": 7, "the rest": 16}}, "structure": {"cell": {"a": 18.958, "c": 7.722}, "sites": [["Y", "6a", 0, 0, 0], ["Y", "18b", 0.0073, 0.2351, 0.2192], ["Si", "18b", 0.1474, 0.4678, 0.333], ["S", "18b", 0.0655, 0.3978, 0.5332], ["S", "18b", 0.0864, 0.2036, 0.5132], ["S", "18b", 0.124, 0.0606, 0.2488], ["S", "18b", 0.1498, 0.3802, 0.1683]], "relaxed_in": "r²SCAN", "starting_structure": "a guess, made by putting other elements into another crystal's structure, and relaxing or resizing it with learned potentials"}, "ground_state": {"method": "r²SCAN", "program": "our DFT code", "energy_above_hull_meV_per_atom": 16, "magnetic_order": "none"}, "notes_on_the_results": {"notes": ["Part of Y 4d lies far down, among the s bands, which pull its lower mark down to −11.7 eV, and can pull its centre too, which comes out at −3.48 eV, so neither is given as a value.", "Part of Si 3p lies far down, among the s bands, which pull its lower mark down to −12.6 eV, and can pull its centre too, which comes out at −6.92 eV, so neither is given as a value.", "The remaining notes are on the crystal's structure and ground state.", "The crystal lies 16 meV per atom above another structure of this formula, one built by analogy with a form of Gd₄Si₃S₁₂, in space group P2_1/c."]}, "run_times": {"this_property": ["Our DFT code, r²SCAN single point with density of states (38 atoms, 4×4×4 k-mesh, 8×8×8 k-mesh for the density of states): 3.1 min on 16 vCPUs (AMD EPYC)."]}}